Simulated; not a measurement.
{"formula": "MgSe2O7", "space_group": "P-1", "property": "effective masses", "method": {"name": "r²SCAN without spin–orbit coupling or phonons, as the bare bands' conductivity masses, averaged over each edge's carriers at 300 K", "program": "The DFT code and BoltzTraP2 26.3.1", "known_error": "We have no test on bands as narrow as its holes', whose masses depend strongly on the functional, and whose real carriers often hop as small polarons, while in our tests the electrons' masses of 12 semiconductors were 8% off HSE06's."}, "notes": ["A carrier's mass is the harmonic mean over directions.", "The distance to the next band is the least at one k-point, among the states within 0.1 eV of the edge.", "A density-of-states mass gives the effective density of states at 300 K, and can lie under the conductivity mass where a band isn't parabolic.", "The remaining notes are on the crystal's structure and ground state.", "The gap in r²SCAN is typically 20 to 30% too narrow, by our tests."], "structure": {"cell": {"a": 5.083, "b": 7.371, "c": 8.407, "alpha": 92.03, "beta": 93.56, "gamma": 106.75}, "sites": [["Mg", "1a", 0, 0, 0], ["Mg", "1h", 0.5, 0.5, 0.5], ["Se", "2i", 0.0346, 0.6481, 0.2687], ["Se", "2i", 0.3753, 0.7555, 0.8112], ["O", "2i", 0.1179, 0.8316, 0.1636], ["O", "2i", 0.1318, 0.3302, 0.5775], ["O", "2i", 0.1567, 0.876, 0.8171], ["O", "2i", 0.2, 0.5211, 0.8691], ["O", "2i", 0.2925, 0.5649, 0.3031], ["O", "2i", 0.3801, 0.193, 0.0484], ["O", "2i", 0.4604, 0.7313, 0.6313]], "relaxed_in": "r²SCAN", "starting_structure": "a guess, made by putting other elements into another crystal's structure, and relaxing or resizing it with learned potentials"}, "values": {"electron_mass_mₑ": 0.72, "electron_masses_by_direction_mₑ": {"at 15° from the normal to the ac plane": 0.59, "at 13° from [10−1]": 0.77, "at 19° from [1−11]": 0.84}, "electron_density_of_states_mass_mₑ": 0.7, "effective_density_of_conduction_states_at_300_K_per_cm3": 1.5e+19, "conduction_bottom_at": "Γ", "distance_to_the_next_conduction_band_eV": 0.79, "hole_mass_mₑ": 11, "hole_masses_by_direction_mₑ": {"at 24° from [1−10]": 7.4, "at 12° from [111]": 13, "at 9° from [11−1]": 17}, "hole_density_of_states_mass_mₑ": 8.9, "effective_density_of_valence_states_at_300_K_per_cm3": 6.7e+20, "valence_top_at": "Γ", "distance_to_the_next_valence_band_eV": 0.01}, "ground_state": {"method": "r²SCAN", "program": "dft", "energy_above_hull_meV_per_atom": 17, "magnetic_order": "none"}, "run_times": {"this_property": ["r²SCAN single point with band energies, 5 runs (20 atoms, 36 k-points): from 16 s (bands at 320 k-points) to 23 s (bands at 98 k-points) on 16 vCPUs (AMD EPYC), summing to 95 s.", "BoltzTraP2, band interpolation and Boltzmann transport (20 atoms, 7 bands, 609 irreducible k-points): 12 s on 4 vCPUs (Intel Xeon).", "Together these used 26 vCPU-minutes."]}}